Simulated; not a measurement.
{"material": "P6₃/mmc AuSn(10-11) on P4/nmm LaOBr(001)", "family": "metals on semiconductors and insulators", "design": {"substrate": "LaOBr", "film": "AuSn", "fit": 1}, "method": "One abrupt interface between two stoichiometric slabs in vacuum, at 0 K, with the film strained to the substrate. Indices are on the axes of each space group's standard setting. Each crystal was relaxed beforehand in r²SCAN+rVV10 in VASP. The learned potential PET-MAD ranked its faces and endings, and with D3 chose the arrangement, and but for magnetic metals and some other magnets set the film's thinning and inner displacements and each slab's far face, which DFT holds as they are. r²SCAN+rVV10 in our DFT code (PAW, 480 eV, dipole correction) relaxed up to 6 Å on each side of the interface, and the same atoms of each slab alone, for up to three pairs of endings. The values are those of the pair with the highest work of separation less the cost of its two cuts, which is the potential's less what the bare slabs gain in DFT. Band edges are those of the unstrained bulk crystals in HSE06, plus any spin–orbit shift from r²SCAN in VASP, lined up by the atoms' potentials in each slab's middle, and followed to the interface along any field there.", "check_against_measurements": {"summary": "The barriers were compared with published measurements on 249 pairs, whatever face was measured and with a pair's two barriers related by its measured gap, and were 0.45 eV off for electrons and 0.53 for holes (root mean square), with the largest misses on wide gaps. Their differences between two substrates under one metal beat predicting none, though for electrons only narrowly without the gaps of over 5 eV, but those between two metals on one substrate didn't: they were 0.44 eV off against 0.38, though 70% of those measured at 0.2 eV or more had the right sign. The works were compared with those of 62 pairs, mostly from liquid drops on ceramics or glass and then raised by 28% (the median by which the solid metals' calculated surface energies exceed their liquids' measured surface tensions), and were 0.76 J/m² too high on average, most of all on nitrides, SiC and diamond, and their differences were worse than predicting none (1.04 against 0.54 J/m²). The dipole is unchecked. Where two metals' barriers were calculated to differ by 0.65 eV or more, the measured difference was typically a third of that, so a ranking of metals is the calculation's, and may not hold in real contacts. The 25 electron barriers that were calculated at 0.6 eV or less, with 1.5 eV or more for holes, were 0.5 eV too low on average. About a fifth of the library was added after this comparison: most of its magnets, ordered alloys and semimetals, every crystal of over 24 atoms, and those with Pr, Nd or a noble gas. Eleven electron barriers with those metals, seven of them Cr's, were then 0.77 eV off, or 0.43 without Cr on BN, which was 2.2 eV too low. Three more were stopped unfinished.", "properties": {"electron barrier": {"bar": "missed, with an error in a change of substrate of 0.63 eV, against a bar of 0.40 and 1.31 for predicting no change", "least_change_taken_as_resolved": "0.65 eV"}, "hole barrier": {"bar": "missed, with an error in a change of substrate of 0.80 eV, against a bar of 0.40 and 1.71 for predicting no change", "least_change_taken_as_resolved": "0.8 eV"}}, "failed": {"a barrier's change between two metals on one substrate": "an error of 0.44 eV, against a bar of 0.40 and 0.38 for predicting no change", "work of separation": "an error in a change of 1.04 J/m², against a bar of 0.45 and 0.54 for predicting no change"}}, "known_limit": "Against measurements of liquid metals on crystals with a gap, this method's works of separation did worse than predicting no change. They are those of ideal, clean faces, and can be many times the measured ones, above all on diamond, SiC and nitrides.", "warnings": ["Nothing tests how far the two crystals would react in time, or whether this interface could be grown. Other faces, endings or oxygen contents can give very different values."], "substrate": {"formula": "LaOBr", "space_group": "P4/nmm", "lattice_lengths_A": [4.143, 4.143, 7.401], "face": "(001)", "cells_in_the_ending": 1, "outer_planes_before_relaxing": "Br, La at 1.5 Å, O₂ at 2.7 Å", "on_the_relaxed_bare_face": "each element's outermost atom lies at a depth of 0.0 Å for Br, 1.6 Å for La and 2.8 Å for O", "hse06_gap_eV": 5.02, "r2scan_rvv10_gap_without_spin_orbit_coupling_eV": 4.18, "spin_orbit_coupling_included": true, "bare_ionisation_energy_eV": 7.66, "bare_electron_affinity_eV": 2.64}, "film": {"formula": "AuSn", "space_group": "P6_3/mmc", "lattice_lengths_A": [4.334, 4.334, 5.586], "face": "(10-11)", "cells_in_the_ending": 1, "outer_planes_before_relaxing": "Au, AuSn at 1.4 Å, Sn at 1.8 Å", "on_the_relaxed_bare_face": "each element's outermost atom lies at a depth of 0.0 Å for Au and 0.8 Å for Sn", "note": "The lattice lengths are the unstrained crystal's, and the bare levels the strained film's.", "bare_work_function_eV": 4.65}, "fit": "3 cells of AuSn(10-11) on 5 of LaOBr(001), with [01-1-1] along [120], in 85.8 Å² and 138 atoms; the film is strained by +0.8% and −2.6% in the plane and +1.5% along its normal", "values": {"electron_barrier_eV": 1.75, "hole_barrier_eV": 3.28, "work_of_separation_J_per_m2": 0.37, "shortest_distance_across_A": 3.06, "interface_dipole_eV": 0.27}, "standard_errors": {}, "definitions": {"electron_barrier_eV": "The substrate's conduction edge less the Fermi level.", "hole_barrier_eV": "The Fermi level less the substrate's valence edge.", "work_of_separation_J_per_m2": "The energy to part the interface into two relaxed slabs, with the film still strained.", "shortest_distance_across_A": "The shortest distance between an atom of the substrate and one of the film.", "interface_dipole_eV": "How far joining raises the film's levels against the substrate's, from where a common vacuum level puts them."}, "search": ["the learned potential PET-MAD, with D3's dispersion, relaxed 32 placings of 2 pairs of endings, and has a work of separation of 0.40 J/m² for this one", "LaOBr ends, before relaxing and in one cell of its face, in Br, La at 1.5 Å, O₂ at 2.7 Å", "AuSn ends, before relaxing and in one cell of its face, in Au, AuSn at 1.4 Å, Sn at 1.8 Å"], "other_endings": ["in the same DFT with AuSn ending in AuSn, Sn at 0.5 Å, Au at 1.8 Å, which ranks 0.07 J/m² behind: electron barrier 1.62 eV, hole barrier 3.40 eV, dipole +0.14 eV and work of separation 0.30 J/m², with a bare work function of 4.40 eV for AuSn and Sn–Br nearest across (its joined cell's furthest atom, of Au, moved 0.77 Å)"], "bonding": "shortest distance across 3.06 Å (Au–Br, the film's atom first); contacts within 1.17 times their covalent radii and 0.7 Å of both atoms' shortest: Au–La 1.2 per nm² at 3.85 Å", "structure": {"cell_A": [[4.143, 8.287, 0.0], [-8.287, 4.143, 0.0], [0.0, 0.0, 48.0]], "symbols": "Br La O O La Br Br La O O La Br Br La O O La Br Br La O O La Br Br La O O La Br Br La O O La Br Br La O O La Br Br La O O La Br Br La O O La Br Br La O O La Br Br La O O La Br Br La O O La Br Br La O O La Br Br La O O La Br Br La O O La Br Sn Au Sn Au Sn Au Sn Au Sn Au Sn Au Sn Au Sn Au Sn Au Sn Au Sn Au Sn Au Sn Au Sn Au Sn Au Sn Au Sn Au Sn Au Sn Au Sn Au Sn Au Sn Au Sn Au Sn Au", "substrate_atoms": 90, "positions_from_the_learned_potential_A": [[-2.07, 4.15, 7.23], [-4.14, 6.22, 8.82], [-4.14, 4.15, 10.02], [-2.07, 6.22, 10.02], [-2.07, 4.15, 11.22], [-4.14, 6.21, 12.71], [-2.07, 4.14, 14.74], [-4.14, 6.21, 16.23], [-4.14, 4.14, 17.42], [-2.07, 6.21, 17.42], [-2.07, 4.14, 18.62], [-4.14, 6.21, 20.11], [-2.07, 4.14, 22.14], [-4.14, 6.21, 23.61], [-4.14, 4.14, 24.83], [-2.06, 6.21, 24.83], [-2.05, 4.14, 26.0], [-4.17, 6.18, 27.56], [-2.07, 8.29, 7.23], [-4.14, 10.36, 8.82], [-4.14, 8.29, 10.02], [-2.07, 10.36, 10.02], [-2.07, 8.29, 11.22], [-4.14, 10.36, 12.71], [-2.07, 8.29, 14.74], [-4.14, 10.36, 16.23], [-4.14, 8.29, 17.42], [-2.07, 10.36, 17.42], [-2.07, 8.29, 18.62], [-4.14, 10.36, 20.11], [-2.07, 8.29, 22.14], [-4.14, 10.35, 23.6], [-4.13, 8.29, 24.83], [-2.07, 10.36, 24.83], [-2.06, 8.28, 26.02], [-4.18, 10.35, 27.55], [-6.22, 4.15, 7.23], [0.0, 2.07, 8.82], [-8.28, 4.15, 10.02], [-6.21, 6.22, 10.02], [-6.21, 4.15, 11.22], [-0.0, 2.07, 12.71], [-6.21, 4.14, 14.74], [-0.0, 2.07, 16.23], [0.0, 0.0, 17.42], [-6.21, 6.21, 17.42], [-6.21, 4.14, 18.62], [-0.0, 2.07, 20.11], [-6.21, 4.14, 22.14], [-0.0, 2.07, 23.59], [-4.14, 12.43, 24.82], [-6.21, 6.21, 24.81], [-6.22, 4.15, 25.99], [0.02, 2.1, 27.56], [2.07, 4.15, 7.23], [0.0, 6.22, 8.82], [0.01, 4.15, 10.02], [2.08, 6.22, 10.02], [2.07, 4.15, 11.22], [-0.0, 6.21, 12.71], [2.07, 4.14, 14.74], [-0.0, 6.21, 16.23], [-0.0, 4.14, 17.42], [2.07, 6.21, 17.42], [2.07, 4.14, 18.62], [-0.0, 6.21, 20.11], [2.07, 4.14, 22.14], [-0.01, 6.22, 23.59], [-0.0, 4.14, 24.81], [2.07, 6.22, 24.8], [2.06, 4.15, 25.97], [0.05, 6.24, 27.58], [2.07, 8.29, 7.23], [-4.14, 2.07, 8.82], [0.01, 8.29, 10.02], [-2.07, 2.07, 10.02], [2.07, 8.29, 11.22], [-4.14, 2.07, 12.71], [2.07, 8.29, 14.74], [-4.14, 2.07, 16.23], [-0.0, 8.29, 17.42], [-2.07, 2.07, 17.42], [2.07, 8.29, 18.62], [-4.14, 2.07, 20.11], [2.07, 8.29, 22.14], [-4.15, 2.08, 23.61], [-0.0, 8.29, 24.82], [-2.07, 2.07, 24.82], [2.07, 8.29, 25.98], [0.0, 10.35, 27.59], [1.31, 9.55, 40.77], [0.22, 6.87, 40.43], [-1.97, 8.45, 40.39], [2.63, 7.69, 39.03], [0.33, 6.93, 37.6], [-2.06, 8.43, 37.43], [-3.09, 5.79, 37.25], [0.13, 9.17, 35.84], [-2.18, 8.4, 34.46], [-1.81, 1.6, 34.29], [1.32, 7.26, 34.06], [-1.01, 6.49, 32.68], [-2.0, 1.55, 31.42], [1.16, 7.22, 31.1], [-1.12, 8.75, 30.82], [3.48, 8.01, 29.87], [-4.22, 5.41, 40.77], [-5.3, 2.73, 40.43], [-7.49, 4.3, 40.39], [-2.9, 3.55, 39.03], [-5.2, 2.79, 37.6], [-7.59, 4.29, 37.43], [-4.47, 9.93, 37.25], [-5.39, 5.03, 35.84], [-7.71, 4.25, 34.47], [-3.19, 5.76, 34.31], [-4.21, 3.12, 34.08], [-2.39, 10.63, 32.69], [-3.39, 5.71, 31.43], [-4.36, 3.08, 31.15], [-6.61, 4.64, 30.81], [-2.05, 3.86, 29.87], [2.69, 5.41, 40.77], [-6.68, 6.87, 40.43], [-0.59, 4.3, 40.39], [-4.28, 7.69, 39.03], [-6.58, 6.93, 37.6], [-0.68, 4.29, 37.43], [-1.71, 1.64, 37.25], [1.51, 5.03, 35.84], [-0.8, 4.24, 34.47], [-4.58, 9.9, 34.3], [-5.58, 7.26, 34.07], [0.38, 2.33, 32.69], [-4.76, 9.83, 31.43], [-5.73, 7.24, 31.13], [0.27, 4.61, 30.85], [-3.41, 7.98, 29.8]], "relaxed_positions_A": [[-2.07, 4.15, 7.23], [-4.14, 6.22, 8.82], [-4.14, 4.15, 10.02], [-2.07, 6.22, 10.02], [-2.07, 4.15, 11.22], [-4.14, 6.21, 12.71], [-2.07, 4.14, 14.74], [-4.14, 6.21, 16.23], [-4.14, 4.14, 17.42], [-2.07, 6.21, 17.42], [-2.07, 4.14, 18.62], [-4.14, 6.21, 20.11], [-2.07, 4.14, 22.14], [-4.14, 6.22, 23.63], [-4.14, 4.15, 24.83], [-2.07, 6.22, 24.83], [-2.06, 4.14, 26.03], [-4.19, 6.19, 27.54], [-2.07, 8.29, 7.23], [-4.14, 10.36, 8.82], [-4.14, 8.29, 10.02], [-2.07, 10.36, 10.02], [-2.07, 8.29, 11.22], [-4.14, 10.36, 12.71], [-2.07, 8.29, 14.74], [-4.14, 10.36, 16.23], [-4.14, 8.29, 17.42], [-2.07, 10.36, 17.42], [-2.07, 8.29, 18.62], [-4.14, 10.36, 20.11], [-2.07, 8.29, 22.14], [-4.14, 10.36, 23.62], [-4.14, 8.29, 24.83], [-2.07, 10.36, 24.83], [-2.06, 8.28, 26.02], [-4.17, 10.35, 27.54], [-6.22, 4.15, 7.23], [0.0, 2.07, 8.82], [-8.28, 4.15, 10.02], [-6.21, 6.22, 10.02], [-6.21, 4.15, 11.22], [0.0, 2.07, 12.71], [-6.21, 4.14, 14.74], [0.0, 2.07, 16.23], [0.0, 0.0, 17.42], [-6.21, 6.21, 17.42], [-6.21, 4.14, 18.62], [0.0, 2.07, 20.11], [-6.21, 4.14, 22.14], [-0.0, 2.07, 23.62], [-4.14, 12.43, 24.81], [-6.21, 6.22, 24.8], [-6.22, 4.15, 25.99], [0.04, 2.08, 27.53], [2.07, 4.15, 7.23], [0.0, 6.22, 8.82], [0.01, 4.15, 10.02], [2.08, 6.22, 10.02], [2.07, 4.15, 11.22], [0.0, 6.21, 12.71], [2.07, 4.14, 14.74], [0.0, 6.21, 16.23], [0.0, 4.14, 17.42], [2.07, 6.21, 17.42], [2.07, 4.14, 18.62], [0.0, 6.21, 20.11], [2.07, 4.14, 22.14], [-0.0, 6.22, 23.62], [-0.0, 4.15, 24.81], [2.07, 6.22, 24.81], [2.06, 4.14, 25.99], [0.04, 6.26, 27.55], [2.07, 8.29, 7.23], [-4.14, 2.07, 8.82], [0.01, 8.29, 10.02], [-2.07, 2.07, 10.02], [2.07, 8.29, 11.22], [-4.14, 2.07, 12.71], [2.07, 8.29, 14.74], [-4.14, 2.07, 16.23], [0.0, 8.29, 17.42], [-2.07, 2.07, 17.42], [2.07, 8.29, 18.62], [-4.14, 2.07, 20.11], [2.07, 8.29, 22.14], [-4.14, 2.08, 23.63], [-0.0, 8.29, 24.82], [-2.07, 2.08, 24.82], [2.07, 8.29, 26.0], [0.0, 10.36, 27.57], [1.33, 9.55, 40.86], [0.25, 6.88, 40.53], [-1.95, 8.45, 40.49], [2.65, 7.7, 39.13], [0.35, 6.94, 37.7], [-2.04, 8.44, 37.53], [-3.06, 5.79, 37.35], [0.16, 9.18, 35.93], [-2.14, 8.39, 34.5], [-1.83, 1.56, 34.31], [1.28, 7.23, 34.16], [-1.04, 6.43, 32.73], [-1.99, 1.56, 31.37], [1.18, 7.19, 31.28], [-1.1, 8.75, 30.88], [3.48, 7.95, 29.98], [-4.19, 5.41, 40.86], [-5.28, 2.74, 40.53], [-7.47, 4.31, 40.49], [-2.87, 3.55, 39.13], [-5.17, 2.79, 37.7], [-7.56, 4.3, 37.53], [-4.44, 9.93, 37.35], [-5.37, 5.03, 35.93], [-7.66, 4.26, 34.49], [-3.2, 5.75, 34.36], [-4.23, 3.1, 34.18], [-2.42, 10.6, 32.72], [-3.38, 5.7, 31.44], [-4.33, 3.08, 31.31], [-6.59, 4.62, 30.87], [-2.09, 3.87, 29.87], [2.71, 5.41, 40.86], [-6.66, 6.88, 40.53], [-0.56, 4.31, 40.49], [-4.25, 7.7, 39.13], [-6.56, 6.94, 37.7], [-0.66, 4.3, 37.53], [-1.68, 1.65, 37.35], [1.54, 5.03, 35.93], [-0.78, 4.23, 34.53], [-4.56, 9.89, 34.38], [-5.63, 7.25, 34.15], [0.33, 2.33, 32.71], [-4.77, 9.79, 31.49], [-5.72, 7.22, 31.27], [0.27, 4.59, 30.84], [-3.4, 7.98, 29.89]], "largest_force_eV_per_A": 0.051}, "run_times": ["structure search with the learned potential PET-MAD and D3 (138 atoms): 221 s on 16 vCPUs (AMD EPYC).", "r²SCAN+rVV10 potentials and edges of a bulk crystal in our DFT code (6 atoms): 14 s on 16 vCPUs (Intel Xeon).", "HSE06 band edges of a bulk crystal in our DFT code (6 atoms): 6 s on 16 vCPUs (AMD EPYC).", "r²SCAN+rVV10 relaxation of a slab in our DFT code, 5 runs (48 to 138 atoms): 74 to 978 s each on 16 vCPUs (AMD EPYC, Intel Xeon).", "r²SCAN+rVV10 single point of a slab in our DFT code, 2 runs (138 atoms): 184 to 219 s each on 60 vCPUs (AMD EPYC, Intel Xeon).", "r²SCAN+rVV10 single point of a slab in our DFT code, 3 runs (48 to 90 atoms): 67 to 127 s each on 16 vCPUs (AMD EPYC)."]}